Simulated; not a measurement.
{"material": "Pm-3m HfIr₃(110) on Pnma SrGd₂O₄(001)", "family": "metals on semiconductors and insulators", "design": {"substrate": "SrGd2O4", "film": "HfIr3", "fit": 1}, "method": "One abrupt interface between two stoichiometric slabs in vacuum, at 0 K, with the film strained to the substrate. Indices are on the axes of each space group's standard setting. Each crystal was relaxed beforehand in r²SCAN+rVV10 in VASP. The learned potential PET-MAD ranked its faces and endings, and with D3 chose the arrangement, and but for magnetic metals and some other magnets set the film's thinning and inner displacements and each slab's far face, which DFT holds as they are. r²SCAN+rVV10 in our DFT code (PAW, 480 eV, dipole correction) relaxed up to 6 Å on each side of the interface, and the same atoms of each slab alone, for up to three pairs of endings. The values are those of the pair with the highest work of separation less the cost of its two cuts, which is the potential's less what the bare slabs gain in DFT. Band edges are those of the unstrained bulk crystals in HSE06, plus any spin–orbit shift from r²SCAN in VASP, lined up by the atoms' potentials in each slab's middle, and followed to the interface along any field there.", "check_against_measurements": {"summary": "The barriers were compared with published measurements on 249 pairs, whatever face was measured and with a pair's two barriers related by its measured gap, and were 0.45 eV off for electrons and 0.53 for holes (root mean square), with the largest misses on wide gaps. Their differences between two substrates under one metal beat predicting none, though for electrons only narrowly without the gaps of over 5 eV, but those between two metals on one substrate didn't: they were 0.44 eV off against 0.38, though 70% of those measured at 0.2 eV or more had the right sign. The works were compared with those of 62 pairs, mostly from liquid drops on ceramics or glass and then raised by 28% (the median by which the solid metals' calculated surface energies exceed their liquids' measured surface tensions), and were 0.76 J/m² too high on average, most of all on nitrides, SiC and diamond, and their differences were worse than predicting none (1.04 against 0.54 J/m²). The dipole is unchecked. Where two metals' barriers were calculated to differ by 0.65 eV or more, the measured difference was typically a third of that, so a ranking of metals is the calculation's, and may not hold in real contacts. The 25 electron barriers that were calculated at 0.6 eV or less, with 1.5 eV or more for holes, were 0.5 eV too low on average. About a fifth of the library was added after this comparison: most of its magnets, ordered alloys and semimetals, every crystal of over 24 atoms, and those with Pr, Nd or a noble gas. Eleven electron barriers with those metals, seven of them Cr's, were then 0.77 eV off, or 0.43 without Cr on BN, which was 2.2 eV too low. Three more were stopped unfinished.", "properties": {"electron barrier": {"bar": "missed, with an error in a change of substrate of 0.63 eV, against a bar of 0.40 and 1.31 for predicting no change", "least_change_taken_as_resolved": "0.65 eV"}, "hole barrier": {"bar": "missed, with an error in a change of substrate of 0.80 eV, against a bar of 0.40 and 1.71 for predicting no change", "least_change_taken_as_resolved": "0.8 eV"}}, "failed": {"a barrier's change between two metals on one substrate": "an error of 0.44 eV, against a bar of 0.40 and 0.38 for predicting no change", "work of separation": "an error in a change of 1.04 J/m², against a bar of 0.45 and 0.54 for predicting no change"}}, "known_limit": "Against measurements of liquid metals on crystals with a gap, this method's works of separation did worse than predicting no change. They are those of ideal, clean faces, and can be many times the measured ones, above all on diamond, SiC and nitrides. Where our DFT code holds a lanthanide's 4f shell in the core, it uses pslibrary's PAW files with an added f projector. That projector was set by agreement with VASP, so a repeat in VASP isn't wholly independent.", "warnings": ["The 4f electrons of Gd are held in the core, as for a trivalent atom, by pslibrary's PAW files with an added f projector that was set by agreement with VASP.", "Only those faces of SrGd₂O₄ that have small cells were tried, so it may have one of lower energy.", "Nothing tests how far the two crystals would react in time, or whether this interface could be grown. Other faces, endings or oxygen contents can give very different values."], "substrate": {"formula": "SrGd2O4", "space_group": "Pnma", "lattice_lengths_A": [10.054, 3.45, 11.98], "face": "(001)", "cells_in_the_ending": 1, "outer_planes_before_relaxing": "O, O at 0.4 Å, Sr at 0.8 Å, Gd₂ at 1.3 Å", "on_the_relaxed_bare_face": "each element's outermost atom lies at a depth of 0.0 Å for O, 0.8 Å for Sr and 0.9 Å for Gd", "hse06_gap_eV": 5.09, "r2scan_rvv10_gap_without_spin_orbit_coupling_eV": 4.07, "spin_orbit_coupling_included": true, "bare_ionisation_energy_eV": 6.23, "bare_electron_affinity_eV": 1.14}, "film": {"formula": "HfIr3", "space_group": "Pm-3m", "lattice_lengths_A": [3.926, 3.926, 3.926], "face": "(110)", "cells_in_the_ending": 1, "outer_planes_before_relaxing": "Ir₂, HfIr at 1.4 Å, Ir₂ at 2.8 Å", "on_the_relaxed_bare_face": "each element's outermost atom lies at a depth of 0.0 Å for Ir and 1.2 Å for Hf", "note": "The lattice lengths are the unstrained crystal's, and the bare levels the strained film's.", "bare_work_function_eV": 4.74}, "fit": "3 cells of HfIr₃(110) on 2 of SrGd₂O₄(001), with [1-11] along [010], in 69.4 Å² and 172 atoms; the film is strained by +4.5% and +1.5% in the plane and −1.2% along its normal", "values": {"electron_barrier_eV": 1.98, "hole_barrier_eV": 3.11, "work_of_separation_J_per_m2": 1.81, "shortest_distance_across_A": 1.99, "interface_dipole_eV": 1.63}, "standard_errors": {"work_of_separation_J_per_m2": 0.04, "interface_dipole_eV": 0.29, "shortest_distance_across_A": 0.01}, "definitions": {"electron_barrier_eV": "The substrate's conduction edge less the Fermi level.", "hole_barrier_eV": "The Fermi level less the substrate's valence edge.", "work_of_separation_J_per_m2": "The energy to part the interface into two relaxed slabs, with the film still strained.", "shortest_distance_across_A": "The shortest distance between an atom of the substrate and one of the film.", "interface_dipole_eV": "How far joining raises the film's levels against the substrate's, from where a common vacuum level puts them.", "standard_errors": "Rough allowances for tied endings, a field in a slab, charge in r²SCAN's bands or a semimetal's gap on the k-mesh. They aren't statistical, and leave out the method's own error."}, "search": ["the learned potential PET-MAD, with D3's dispersion, relaxed 32 placings of 2 pairs of endings, and has a work of separation of 1.90 J/m² for this one", "SrGd₂O₄ ends, before relaxing and in one cell of its face, in O, O at 0.4 Å, Sr at 0.8 Å, Gd₂ at 1.3 Å", "HfIr₃ ends, before relaxing and in one cell of its face, in Ir₂, HfIr at 1.4 Å, Ir₂ at 2.8 Å", "the potential has no spin, and was given Y in place of Gd"], "other_endings": ["in the same DFT with HfIr₃ ending in HfIr, Ir₂ at 1.4 Å, HfIr at 2.8 Å, which ranks 0.09 J/m² behind: electron barrier 1.97 eV, hole barrier 3.12 eV, dipole +1.04 eV and work of separation 1.73 J/m², with a bare work function of 4.15 eV for HfIr₃ and Hf–O nearest across (its joined cell's furthest atom, of O, moved 1.11 Å)", "another pair of endings ties with the first, in this ranking or in the potential's alone, so its values could have come first"], "bonding": "shortest distance across 1.99 Å (Ir–O, the film's atom first); contacts within 1.17 times their covalent radii and 0.7 Å of both atoms' shortest: Ir–O 5.8 per nm² at 1.99–2.24 Å, Ir–Sr 5.8 per nm² at 3.05–3.54 Å, Ir–Gd 1.4 per nm² at 3.08 Å", "structure": {"cell_A": [[6.901, 0.0, 0.0], [0.0, 10.054, 0.0], [0.0, 0.0, 50.4]], "symbols": "O O Sr Gd Gd O O O O Gd Gd Sr O O O O Sr Gd Gd O O O O Gd Gd Sr O O O O Sr Gd Gd O O O O Gd Gd Sr O O O O Sr Gd Gd O O O O Gd Gd Sr O O O O Sr Gd Gd O O O O Gd Gd Sr O O O O Sr Gd Gd O O O O Gd Gd Sr O O O O Sr Gd Gd O O O O Gd Gd Sr O O O O Sr Gd Gd O O O O Gd Gd Sr O O Hf Ir Ir Ir Hf Ir Ir Ir Hf Ir Ir Ir Hf Ir Ir Ir Hf Ir Ir Ir Hf Ir Ir Ir Hf Ir Ir Ir Hf Ir Ir Ir Hf Ir Ir Ir Hf Ir Ir Ir Hf Ir Ir Ir Hf Ir Ir Ir Hf Ir Ir Ir Hf Ir Ir Ir Hf Ir Ir Ir", "substrate_atoms": 112, "positions_from_the_learned_potential_A": [[0.86, 5.3, 7.02], [2.59, 2.18, 7.65], [0.86, 7.5, 7.78], [2.59, 4.38, 7.94], [0.86, 0.98, 8.14], [2.59, 9.36, 8.24], [2.59, 6.48, 9.26], [0.86, 3.81, 9.63], [0.86, 0.71, 10.28], [2.59, 9.22, 10.66], [0.86, 5.78, 10.71], [2.59, 2.59, 11.04], [0.86, 7.95, 11.47], [2.59, 5.13, 11.91], [2.59, 0.11, 12.71], [0.86, 2.87, 13.15], [2.59, 7.54, 13.51], [0.86, 0.75, 13.96], [2.59, 4.19, 13.98], [0.86, 5.76, 14.35], [0.86, 8.74, 15.09], [2.59, 1.31, 15.52], [2.59, 4.3, 16.25], [0.86, 5.86, 16.63], [2.59, 9.31, 16.65], [0.86, 2.51, 17.09], [2.59, 7.18, 17.45], [0.86, 9.95, 17.9], [0.86, 4.92, 18.7], [2.59, 2.15, 19.14], [0.86, 7.54, 19.5], [2.59, 4.28, 19.95], [0.86, 0.83, 19.97], [2.59, 9.33, 20.34], [2.59, 6.34, 21.08], [0.86, 3.72, 21.51], [0.86, 0.73, 22.24], [2.59, 9.22, 22.62], [0.86, 5.77, 22.64], [2.59, 2.51, 23.08], [0.86, 7.9, 23.44], [2.59, 5.13, 23.89], [2.61, 0.11, 24.61], [0.86, 2.9, 25.17], [2.59, 7.53, 25.5], [0.87, 0.72, 25.81], [2.58, 4.21, 25.93], [0.84, 5.75, 26.36], [0.88, 8.8, 26.99], [2.59, 1.25, 27.34], [2.57, 4.27, 28.19], [0.8, 5.78, 28.59], [2.58, 9.27, 28.54], [0.85, 2.45, 28.67], [2.52, 7.09, 29.13], [0.9, 0.21, 29.67], [4.31, 5.3, 7.02], [6.04, 2.18, 7.65], [4.31, 7.5, 7.78], [6.04, 4.38, 7.94], [4.31, 0.98, 8.14], [6.04, 9.36, 8.24], [6.04, 6.48, 9.26], [4.31, 3.81, 9.63], [4.31, 0.71, 10.28], [6.04, 9.22, 10.66], [4.31, 5.78, 10.71], [6.04, 2.59, 11.04], [4.31, 7.95, 11.47], [6.04, 5.13, 11.91], [6.04, 0.11, 12.71], [4.31, 2.87, 13.15], [6.04, 7.54, 13.51], [4.31, 0.75, 13.96], [6.04, 4.19, 13.98], [4.31, 5.76, 14.35], [4.31, 8.74, 15.09], [6.04, 1.31, 15.52], [6.04, 4.3, 16.25], [4.31, 5.86, 16.63], [6.04, 9.31, 16.65], [4.31, 2.51, 17.09], [6.04, 7.18, 17.45], [4.31, 9.95, 17.9], [4.31, 4.92, 18.7], [6.04, 2.15, 19.14], [4.31, 7.54, 19.5], [6.04, 4.28, 19.95], [4.31, 0.83, 19.97], [6.04, 9.33, 20.34], [6.04, 6.34, 21.08], [4.31, 3.72, 21.51], [4.31, 0.73, 22.24], [6.04, 9.22, 22.62], [4.31, 5.77, 22.64], [6.04, 2.51, 23.08], [4.31, 7.9, 23.44], [6.04, 5.13, 23.89], [6.03, 0.11, 24.62], [4.3, 2.9, 25.14], [6.03, 7.53, 25.5], [4.32, 0.74, 25.88], [6.01, 4.2, 25.93], [4.3, 5.74, 26.37], [4.32, 8.76, 26.98], [6.05, 1.29, 27.32], [6.01, 4.29, 28.22], [4.27, 5.86, 28.62], [6.11, 9.32, 28.5], [4.26, 2.45, 28.98], [6.05, 7.18, 29.16], [4.37, 0.13, 29.41], [4.28, 7.09, 43.38], [1.98, 8.76, 43.36], [6.59, 7.93, 42.21], [4.28, 9.6, 42.21], [1.98, 8.77, 40.74], [4.29, 7.09, 40.79], [4.29, 9.6, 39.42], [6.58, 7.93, 39.42], [4.29, 7.09, 38.03], [1.99, 8.76, 38.03], [6.59, 7.93, 36.66], [4.29, 9.6, 36.66], [1.98, 8.76, 35.27], [4.29, 7.09, 35.28], [4.29, 9.57, 33.95], [6.59, 7.96, 33.9], [4.34, 7.16, 32.53], [1.97, 8.73, 32.5], [6.65, 7.81, 31.19], [4.17, 9.67, 31.31], [6.58, 0.39, 43.38], [4.28, 2.06, 43.36], [1.99, 1.23, 42.21], [6.58, 2.89, 42.21], [4.28, 2.06, 40.74], [6.59, 0.38, 40.79], [6.59, 2.9, 39.42], [1.98, 1.22, 39.42], [6.59, 0.38, 38.03], [4.29, 2.06, 38.03], [1.99, 1.22, 36.66], [6.59, 2.9, 36.66], [4.27, 2.06, 35.27], [6.58, 0.38, 35.27], [6.6, 2.87, 33.95], [1.95, 1.24, 33.91], [6.54, 0.34, 32.51], [4.21, 2.05, 32.47], [1.9, 1.14, 31.26], [6.48, 3.03, 31.37], [1.98, 3.74, 43.38], [6.58, 5.41, 43.36], [4.29, 4.58, 42.21], [1.98, 6.24, 42.21], [6.58, 5.41, 40.74], [1.99, 3.73, 40.79], [1.99, 6.25, 39.42], [4.28, 4.57, 39.42], [1.99, 3.74, 38.03], [6.59, 5.41, 38.03], [4.29, 4.57, 36.66], [1.99, 6.25, 36.66], [6.6, 5.43, 35.25], [1.99, 3.74, 35.27], [2.02, 6.23, 33.89], [4.28, 4.58, 33.96], [1.98, 3.74, 32.49], [6.65, 5.46, 32.44], [4.33, 4.6, 31.35], [2.1, 6.32, 31.21]], "relaxed_positions_A": [[0.86, 5.3, 7.02], [2.59, 2.18, 7.65], [0.86, 7.5, 7.78], [2.59, 4.38, 7.94], [0.86, 0.98, 8.14], [2.59, 9.36, 8.24], [2.59, 6.48, 9.26], [0.86, 3.81, 9.63], [0.86, 0.71, 10.28], [2.59, 9.22, 10.66], [0.86, 5.78, 10.71], [2.59, 2.59, 11.04], [0.86, 7.95, 11.47], [2.59, 5.13, 11.91], [2.59, 0.11, 12.71], [0.86, 2.87, 13.15], [2.59, 7.54, 13.51], [0.86, 0.75, 13.96], [2.59, 4.19, 13.98], [0.86, 5.76, 14.35], [0.86, 8.74, 15.09], [2.59, 1.31, 15.52], [2.59, 4.3, 16.25], [0.86, 5.86, 16.63], [2.59, 9.31, 16.65], [0.86, 2.51, 17.09], [2.59, 7.18, 17.45], [0.86, 9.95, 17.9], [0.86, 4.92, 18.7], [2.59, 2.15, 19.14], [0.86, 7.54, 19.5], [2.59, 4.28, 19.95], [0.86, 0.83, 19.97], [2.59, 9.33, 20.34], [2.59, 6.34, 21.08], [0.86, 3.72, 21.51], [0.86, 0.73, 22.24], [2.59, 9.22, 22.62], [0.86, 5.77, 22.64], [2.59, 2.51, 23.08], [0.86, 7.9, 23.44], [2.59, 5.13, 23.89], [2.61, 0.11, 24.65], [0.86, 2.9, 25.13], [2.59, 7.54, 25.5], [0.87, 0.74, 25.85], [2.59, 4.2, 25.95], [0.85, 5.77, 26.39], [0.87, 8.8, 27.03], [2.58, 1.31, 27.39], [2.6, 4.28, 28.23], [0.83, 5.78, 28.65], [2.56, 9.29, 28.59], [0.86, 2.48, 28.76], [2.53, 7.12, 29.21], [0.91, 0.25, 29.76], [4.31, 5.3, 7.02], [6.04, 2.18, 7.65], [4.31, 7.5, 7.78], [6.04, 4.38, 7.94], [4.31, 0.98, 8.14], [6.04, 9.36, 8.24], [6.04, 6.48, 9.26], [4.31, 3.81, 9.63], [4.31, 0.71, 10.28], [6.04, 9.22, 10.66], [4.31, 5.78, 10.71], [6.04, 2.59, 11.04], [4.31, 7.95, 11.47], [6.04, 5.13, 11.91], [6.04, 0.11, 12.71], [4.31, 2.87, 13.15], [6.04, 7.54, 13.51], [4.31, 0.75, 13.96], [6.04, 4.19, 13.98], [4.31, 5.76, 14.35], [4.31, 8.74, 15.09], [6.04, 1.31, 15.52], [6.04, 4.3, 16.25], [4.31, 5.86, 16.63], [6.04, 9.31, 16.65], [4.31, 2.51, 17.09], [6.04, 7.18, 17.45], [4.31, 9.95, 17.9], [4.31, 4.92, 18.7], [6.04, 2.15, 19.14], [4.31, 7.54, 19.5], [6.04, 4.28, 19.95], [4.31, 0.83, 19.97], [6.04, 9.33, 20.34], [6.04, 6.34, 21.08], [4.31, 3.72, 21.51], [4.31, 0.73, 22.24], [6.04, 9.22, 22.62], [4.31, 5.77, 22.64], [6.04, 2.51, 23.08], [4.31, 7.9, 23.44], [6.04, 5.13, 23.89], [6.02, 0.1, 24.65], [4.31, 2.89, 25.11], [6.03, 7.55, 25.51], [4.31, 0.75, 25.93], [6.02, 4.2, 25.96], [4.31, 5.77, 26.37], [4.32, 8.74, 27.06], [6.05, 1.34, 27.39], [6.0, 4.29, 28.27], [4.31, 5.92, 28.64], [6.1, 9.35, 28.62], [4.27, 2.52, 29.05], [6.09, 7.19, 29.27], [4.33, 0.2, 29.5], [4.29, 7.11, 43.44], [1.99, 8.78, 43.41], [6.6, 7.94, 42.27], [4.28, 9.61, 42.27], [1.99, 8.78, 40.79], [4.29, 7.1, 40.85], [4.3, 9.62, 39.48], [6.58, 7.94, 39.48], [4.29, 7.1, 38.08], [1.99, 8.78, 38.08], [6.59, 7.94, 36.71], [4.29, 9.62, 36.71], [1.99, 8.77, 35.35], [4.29, 7.1, 35.34], [4.29, 9.61, 34.02], [6.62, 7.95, 33.97], [4.36, 7.19, 32.64], [1.97, 8.73, 32.57], [6.69, 7.81, 31.28], [4.16, 9.67, 31.4], [6.59, 0.4, 43.44], [4.29, 2.08, 43.41], [1.99, 1.24, 42.27], [6.58, 2.91, 42.27], [4.29, 2.08, 40.79], [6.59, 0.4, 40.85], [6.6, 2.91, 39.48], [1.98, 1.24, 39.48], [6.59, 0.4, 38.08], [4.29, 2.08, 38.08], [1.99, 1.24, 36.71], [6.59, 2.91, 36.71], [4.29, 2.07, 35.36], [6.59, 0.39, 35.32], [6.62, 2.91, 34.01], [1.96, 1.27, 33.99], [6.55, 0.35, 32.6], [4.18, 2.08, 32.55], [1.94, 1.16, 31.35], [6.43, 3.04, 31.45], [1.99, 3.75, 43.44], [6.59, 5.43, 43.41], [4.29, 4.59, 42.27], [1.98, 6.26, 42.27], [6.59, 5.43, 40.79], [1.99, 3.75, 40.85], [2.0, 6.26, 39.48], [4.28, 4.59, 39.48], [1.99, 3.75, 38.08], [6.59, 5.43, 38.08], [4.29, 4.59, 36.71], [1.99, 6.27, 36.71], [6.61, 5.44, 35.35], [1.99, 3.75, 35.33], [2.01, 6.25, 33.95], [4.29, 4.6, 34.02], [1.95, 3.77, 32.58], [6.62, 5.44, 32.58], [4.27, 4.61, 31.43], [2.2, 6.32, 31.27]], "largest_force_eV_per_A": 0.066}, "run_times": ["structure search with the learned potential PET-MAD and D3 (172 atoms): 379 s on 16 vCPUs (AMD EPYC).", "r²SCAN+rVV10 potentials and edges of a bulk crystal in our DFT code (28 atoms): 7 s on 16 vCPUs (AMD EPYC).", "HSE06 band edges of a bulk crystal in our DFT code (28 atoms): 85 s on 60 vCPUs (AMD EPYC).", "r²SCAN+rVV10 relaxation of a slab in our DFT code, 4 runs (112 to 172 atoms): 489 to 3,695 s each on 16 vCPUs (AMD EPYC).", "r²SCAN+rVV10 single point of a slab in our DFT code, 2 runs (172 atoms): 1,789 to 2,227 s each on 60 vCPUs (AMD EPYC, Intel Xeon).", "r²SCAN+rVV10 single point of a slab in our DFT code (112 atoms): 749 s on 16 vCPUs (AMD EPYC).", "r²SCAN+rVV10 relaxation of a slab in our DFT code, 2 runs (60 atoms): 89 to 110 s each on 16 vCPUs (AMD EPYC).", "r²SCAN+rVV10 single point of a slab in our DFT code, 2 runs (60 atoms): 144 to 178 s each on 16 vCPUs (AMD EPYC)."]}